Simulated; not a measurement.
{"property": "how strain changes a point defect's energies", "host": "rutile GeO2", "formula": "GeO2", "defect": "As on a site of Ge", "symbol": "As_Ge", "method": "Plane-wave PAW DFT, in a supercell of 144 sites with one k-point away from Γ, Gaussian smearing of 0.01 eV and no symmetry, at 0 K and without vibrations, dispersion or spin–orbit coupling. Each charge starts from its own lowest site, structure and spin, which a search of many sites, rebonded shapes and random moves had found in r²SCAN and HSE06, without strain and with an older build. HSE06 relaxed the atoms to 0.005 eV/Å without strain, and to 0.01 at each strain of the series. DD-r²SCAN and r²SCAN each moved the atoms again, without strain. Each method has its own lattice and elastic constants, and its cutoff's middle is 510 eV in HSE06, 570 eV in DD-r²SCAN and 570 eV in r²SCAN. DD-r²SCAN is a dielectric-dependent global hybrid on r²SCAN, whose 24.9% of exact exchange is the inverse of r²SCAN's optical permittivity. G₀W₀ gives only the slope of the host's gap, on r²SCAN's orbitals and lattice and among 4×4×4 k-points, and warned that its gap or screening isn't converged. Each relaxed cell was searched for lower electronic states. A strained one starts from the unstrained structure and magnetic order, so another form may come lower under strain. Dipoles come from the stress less the perfect supercell's, averaged over the defect's own symmetry. Charged formation energies have Kumagai and Oba's correction, with r²SCAN's static permittivity and its slope in the strain. Their dipoles take the band edge's own slope, in place of the program's estimated offset.", "known_error": "Against measurements, and as a share of their mean size, HSE06 missed the volumes of 12 dopants in Si, Ge, GaAs and diamond by 20% on average, the pressure shifts of 16 levels in Si, Ge, GaAs and InP by 19%, and the traceless dipoles of 6 defects in Si and diamond by 26%, with every clear sign right. Most of those levels' shifts are largely the band's own. No other host was checked, and so no oxide or nitride.", "definitions": "Strain and stress are positive in tension. The conventional cell's a lies along x and its b in the plane of x and y, and tensors are listed as xx, yy, zz, yz, xz and xy. The elastic dipole is minus the formation energy's slope in the strain, with the atoms' chemical potentials fixed. The relaxation volume is that energy's slope in the pressure, where 1 Å³ is 6.24 meV/GPa. It's the crystal's change of volume at a fixed number of sites. An atom's listed neighbours are only its nearest, and may leave out bonds that are over about a tenth longer. A charged defect's values depend on where its electrons go, and have the Fermi level tied to the valence band's top unless they name the conduction band. Where a strain splits either edge, dipoles and slopes take its mean, while the series takes the highest valence state and the lowest conduction one. Under biaxial strain the crystal is a film on the named plane with a free face, and under uniaxial stress a bar along the named direction with free sides, both by linear elasticity. The values hold only for the printed form and its copies under the host's symmetry. Any form on an unlike site or along an unlike bond wasn't strained, though it can lie close in energy and have slopes of the other sign.", "notes": [], "host_crystal": {"space_group": "P4_2/mnm", "a_b_c_Å": {"HSE06": [4.408, 4.408, 2.861], "DD-r²SCAN": [4.369, 4.369, 2.844], "r²SCAN": [4.412, 4.412, 2.87]}, "volume_per_atom_Å3": {"HSE06": 9.27, "DD-r²SCAN": 9.05, "r²SCAN": 9.31}, "bulk_modulus_GPa": {"HSE06": 244, "DD-r²SCAN": 274, "r²SCAN": 241}, "elastic_constants_in_HSE06_GPa": {"C11": 330, "C12": 179, "C13": 183, "C33": 603, "C44": 158, "C66": 261}, "band_gap_eV": {"HSE06": 3.85, "DD-r²SCAN": 5.43, "r²SCAN": 2.5}, "gap_under_pressure_meV_per_GPa": {"HSE06": 52.8, "DD-r²SCAN": 52.1, "r²SCAN": 51.4, "G₀W₀": 64.3}, "dipole_to_add_per_unit_charge_for_the_conduction_band_in_HSE06_eV": [11.6, 11.6, 20.1, 0.0, 0.0, 0.0]}, "states": [{"charge": 1, "net_spin_μB": 0, "structure_in_HSE06": {"point_group_within_0.1_Å": "mmm", "in_words": "One As has 6 O at 1.82 to 1.86 Å, and lies on a site of Ge, which in the perfect crystal has 6 neighbours at a mean 1.89 Å.", "nearest_atoms_Å": ["As 0.00 0.00 0.00", "O 0.84 -0.84 1.39", "O -0.84 0.84 -1.39", "O -0.84 0.84 1.39", "O 0.84 -0.84 -1.39", "O 1.31 1.31 0.00", "O -1.31 -1.31 0.00"]}, "Bader_charges_and_volumes_in_HSE06": "As +2.99 e and 5.7 Å³; the perfect host's Ge +2.64 e and 5.9 Å³; the perfect host's O -1.32 e and 11.0 Å³", "elastic_dipole_eV": {"HSE06": [-0.9, -0.9, -2.7, 0.0, 0.0, -3.5], "DD-r²SCAN": [-1.3, -1.3, -2.7, 0.0, 0.0, -3.4], "r²SCAN": [-0.7, -0.7, -2.1, 0.0, 0.0, -3.3]}, "relaxation_volume_Å3": {"HSE06": -0.8, "DD-r²SCAN": -0.9, "r²SCAN": -0.6}, "relaxation_volume_with_the_Fermi_level_at_the_conduction_band_Å3": {"HSE06": 7.7, "DD-r²SCAN": 7.5, "r²SCAN": 7.6}, "slopes_of_the_formation_energy": {"meV_per_%_of_biaxial_strain": {"(0 0 1)": {"HSE06": 2, "DD-r²SCAN": 9, "r²SCAN": 1}}, "meV_per_%_of_strain_under_uniaxial_stress": {"[1 0 0]": {"HSE06": 0, "DD-r²SCAN": 2, "r²SCAN": 0}}}}, {"charge": -1, "net_spin_μB": 0, "structure_in_HSE06": {"point_group_within_0.1_Å": "mmm", "in_words": "One As has 6 O at 2.04 Å, and lies on a site of Ge, which in the perfect crystal has 6 neighbours at a mean 1.88 Å.", "nearest_atoms_Å": ["As 0.00 0.00 0.00", "O -0.90 -0.90 -1.59", "O 0.90 0.90 -1.59", "O -1.44 1.44 0.00", "O 1.44 -1.44 0.00", "O -0.90 -0.90 1.59", "O 0.90 0.90 1.59"]}, "Bader_charges_and_volumes_in_HSE06": "As +1.98 e and 9.5 Å³", "elastic_dipole_eV": {"HSE06": [15.7, 15.7, 22.8, 0.0, 0.0, -4.8], "DD-r²SCAN": [17.1, 17.1, 24.2, 0.0, 0.0, -5.2], "r²SCAN": [15.8, 15.8, 22.9, 0.0, 0.0, -4.5]}, "relaxation_volume_Å3": {"HSE06": 11.0, "DD-r²SCAN": 10.7, "r²SCAN": 11.3}, "relaxation_volume_with_the_Fermi_level_at_the_conduction_band_Å3": {"HSE06": 2.5, "DD-r²SCAN": 2.3, "r²SCAN": 3.0}, "slopes_of_the_formation_energy": {"meV_per_%_of_biaxial_strain": {"(0 0 1)": {"HSE06": -175, "DD-r²SCAN": -194, "r²SCAN": -176}}, "meV_per_%_of_strain_under_uniaxial_stress": {"[1 0 0]": {"HSE06": -48, "DD-r²SCAN": -51, "r²SCAN": -46}}}}], "levels": [{"transition": "(+1/-1)", "notes": ["In r²SCAN it lies outside the gap."], "above_the_valence_band_eV": {"HSE06": 3.66, "DD-r²SCAN": 4.58, "r²SCAN": 2.66}, "growth_of_its_distance_from_the_valence_band_meV_per_GPa": {"HSE06": 37, "DD-r²SCAN": 36, "r²SCAN": 37}, "growth_of_its_distance_from_the_conduction_band_meV_per_GPa": {"HSE06": 16, "DD-r²SCAN": 16, "r²SCAN": 14}}], "agreement_of_the_methods": "Each of the defect's volumes and slopes has 3 methods. Of the 9 that aren't close to zero, they agree on every sign, and their range is a median 10% of the largest size. They agree on the order of the charges' volumes.", "series_in_HSE06": {"hydrostatic_pressure": {"volume_change_%": [-1.5, 0.0, 1.5], "pressure_GPa": [3.84, 0.0, -3.49], "band_gap_eV": [4.052, 3.854, 3.665], "charge_+1": {"change_in_formation_energy_meV": [-18, 0, 14], "the_same_at_the_conduction_band_meV": [180, 0, -174], "mean_distance_from_As_to_its_6_nearest_O_Å": [1.826, 1.834, 1.841]}, "charge_-1": {"change_in_formation_energy_meV": [257, 0, -247], "mean_distance_from_As_to_its_6_nearest_O_Å": [2.029, 2.038, 2.047]}, "(+1/-1)_above_the_valence_band_eV": [3.8, 3.662, 3.531]}, "biaxial_strain_on_(0 0 1)": {"strain_%": [-2.0, -1.0, 0.0, 1.0, 2.0], "stress_GPa": [-8.97, -4.23, 0.0, 3.73, 6.98], "volume_change_per_unit_strain": 1.39, "band_gap_eV": [4.126, 3.977, 3.854, 3.756, 3.685], "rise_of_the_valence_top_beyond_its_mean_slope_meV": [-15, -4, 0, -4, -15], "charge_+1": {"change_in_formation_energy_meV": [-30, -8, 0, -7, -29], "the_same_at_the_conduction_band_meV": [243, 116, 0, -105, -198], "mean_distance_from_As_to_its_6_nearest_O_Å": [1.823, 1.828, 1.834, 1.839, 1.845]}, "charge_-1": {"change_in_formation_energy_meV": [398, 188, 0, -164, -304], "mean_distance_from_As_to_its_6_nearest_O_Å": [2.023, 2.031, 2.038, 2.045, 2.052]}, "(+1/-1)_above_the_valence_band_eV": [3.876, 3.76, 3.662, 3.583, 3.524]}, "uniaxial_stress_along_[1 0 0]": {"strain_%": [-1.0, 0.0, 1.0], "stress_GPa": [-2.19, 0.0, 2.19], "volume_change_per_unit_strain": 0.38, "band_gap_eV": [3.891, 3.854, 3.829], "rise_of_the_valence_top_beyond_its_mean_slope_meV": [-7, 0, -6], "charge_+1": {"change_in_formation_energy_meV": [-7, 0, -6], "the_same_at_the_conduction_band_meV": [30, 0, -31], "mean_distance_from_As_to_its_6_nearest_O_Å": [1.832, 1.834, 1.835]}, "charge_-1": {"change_in_formation_energy_meV": [53, 0, -44], "mean_distance_from_As_to_its_6_nearest_O_Å": [2.036, 2.038, 2.04]}, "(+1/-1)_above_the_valence_band_eV": [3.692, 3.662, 3.643]}}, "run_times": ["HSE06 relaxation and search for lower states of the perfect supercell, in the DFT code (144 atoms): 21 s on one H200.", "HSE06 relaxation and search for lower states, in the DFT code, 2 runs (144 atoms): 26 to 31 s each on one H200.", "HSE06 relaxations and searches for lower states under strain of the perfect supercell, in the DFT code, 2 runs (144 atoms): 35 to 42 s each on one H200.", "HSE06 relaxations and searches for lower states under strain of the perfect supercell, in the DFT code (144 atoms): 75 s on one H100.", "HSE06 relaxations and searches for lower states under strain, in the DFT code, 2 runs (144 atoms): 165 to 166 s each on one H200.", "DD-r²SCAN relaxation and search for lower states of the perfect supercell, in the DFT code (144 atoms): 28 s on one H200.", "DD-r²SCAN relaxation and search for lower states, in the DFT code, 2 runs (144 atoms): 36 to 49 s each on one H200.", "r²SCAN relaxation and search for lower states of the perfect supercell, in the DFT code (144 atoms): 155 s on 8 vCPUs (Intel Xeon).", "r²SCAN relaxation and search for lower states, in the DFT code, 2 runs (144 atoms): 110 to 179 s each on 8 vCPUs (AMD EPYC)."]}